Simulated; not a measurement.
{"formula": "BeS", "space_group": "P6_3mc", "property": "surface energy and band edges", "of": {"face": "(1 1 -2 2)", "terminations": ["BeS, with BeS at 0.25 Å beneath it as cut", "BeS, with BeS at 0.25 Å beneath it as cut"]}, "method": {"name": "r²SCAN on a slab", "program": "dft"}, "notes": ["The cut breaks 12.7 Be–S (2.11 Å) bonds per nm², for the two new faces together.", "The slab's two sides end in the same planes, but their atoms may lie differently, so its energy and stress are their means, and any pair of numbers has one for each.", "The slab is bare and stoichiometric. A learned potential (PET-OMat) chose its cut.", "The remaining notes are on the crystal's structure and ground state.", "The gap in r²SCAN is typically 20 to 30% too narrow, by our tests."], "caution": "Some of these results are doubtful; see the notes after them.", "values": {"mean_surface_energy_J_per_m2": null, "ionisation_energy_eV": null, "electron_affinity_eV": null}, "structure": {"cell": {"a": 3.442, "c": 39.393}, "sites": [["Be", "2a", 0, 0, 0], ["Be", "2a", 0, 0, 0.2141], ["Be", "2b", "1/3", "2/3", 0.0714], ["Be", "2b", "1/3", "2/3", 0.2855], ["Be", "2b", "1/3", "2/3", 0.4286], ["Be", "2b", "1/3", "2/3", 0.6428], ["Be", "2b", "1/3", "2/3", 0.857], ["S", "2a", 0, 0, 0.0535], ["S", "2a", 0, 0, 0.2677], ["S", "2b", "1/3", "2/3", 0.1249], ["S", "2b", "1/3", "2/3", 0.339], ["S", "2b", "1/3", "2/3", 0.4821], ["S", "2b", "1/3", "2/3", 0.6963], ["S", "2b", "1/3", "2/3", 0.9107]], "relaxed_in": "r²SCAN", "starting_structure": "a guess, made by putting other elements into another crystal's structure, and relaxing or resizing it with learned potentials", "slab": {"atoms": 252, "thickness_A": 15.4, "surface_cell": {"a": 5.96, "b": 39.54, "gamma": 90.0}}}, "ground_state": {"method": "r²SCAN", "program": "dft", "energy_above_hull_meV_per_atom": 0, "magnetic_order": "none"}, "notes_on_the_results": {"notes": ["As cut, the slab has an electric field inside, from a polar cut or from charge that passes between its sides, and it wasn't relaxed. Another termination of this face needn't have one. Such a field tilts a slab's levels, and makes its energy depend on its thickness. So its figures are unreliable, and none is given as a value."], "on_the_method": {"known_error": "None applies, since it gives no value."}}, "run_times": {"this_property": ["The learned potential PET-OMat, first guess at the structure, which DFT may not use (28 atoms): 14 s on 4 vCPUs (AMD EPYC).", "The learned potential PET-OMat, screening and relaxations of candidate slabs, 8 runs: from 7 s (at most 128 atoms) to 7.8 min (at most 200 atoms, 8 faces) on 16 vCPUs, summing to 19 min.", "r²SCAN relaxation in a fixed cell, 5 runs (cell with vacuum): from 57 s (168 atoms, 3 k-points, 4 steps) to 5.5 min (252 atoms, 7 k-points, 5 steps) on 16 vCPUs (AMD EPYC), summing to 14 min.", "r²SCAN single point, 20 runs: from 8 s (28 atoms, 56 k-points) to 16 min (252 atoms, 20 k-points, cell with vacuum) on 16 vCPUs (AMD EPYC), summing to 1.7 h.", "r²SCAN single point, 4 runs (28 atoms): from 32 s (56 k-points) to 45 s (100 k-points) on 4 vCPUs (AMD EPYC), summing to 2.4 min.", "r²SCAN single point with band energies, 2 runs (252 atoms, cell with vacuum): 6.3 min (4 k-points, bands at 13 k-points) and 15 min (20 k-points, bands at 14 k-points) on 16 vCPUs (AMD EPYC).", "r²SCAN single point with band energies (28 atoms, 36 k-points, bands at 1 k-point): 13 s on 4 vCPUs (AMD EPYC).", "HSE06 single point, 3 runs: from 22 s (28 atoms, 36 k-points) to 13 min (168 atoms, 4 k-points, cell with vacuum) on 16 vCPUs, summing to 20 min.", "Together these used 47 vCPU-hours.", "These runs were for 6 cuts of its faces together."]}}